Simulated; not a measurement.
{"series": "Single impacts of Ar at 50 eV on Si₀.₅Ge₀.₅(100)-(2×1), with one Cl on each dimer atom, aimed at point 1 of an evenly scattered sequence", "what_changes": "the angle from the normal", "about": "These values are gathered from the members' own records, and the series may have further members that aren't given here. A pair of members is compared in the methods that have both. The methods disagree on it if two put it in opposite orders, each by more than any stated margin, and it's otherwise too close to tell if one is within that margin. Signs are counted likewise. A percentage is null where the mean size is within the margin. Agreement between methods doesn't show that they're right.", "quantities": [{"quantity": "the share of its energy that the projectile takes away, in %", "methods_and_checks": ["Each value is from one trajectory of a neutral atom into a slab at rest, by Born–Oppenheimer dynamics in VASP in the functional that is named. It hasn't been checked against measurements. The periodic cells are small, which can change what leaves and the damage. Such cells were tested against much larger ones with Ar, on a learned potential. Where either cell lost an atom off its top, both lost as many in about 70%. The counts of broken bonds differed by 28% of their mean. Bonds are judged by distance."], "members": [{"member": "0°", "note": "In r²SCAN: The Ar is reflected, and keeps 0.93 eV (1.9% of its energy). Knocked off the top: Cl. The impact reaches the slab's back, so the slab wasn't relaxed. Its own record lists a doubt.", "r²SCAN": 1.9}, {"member": "30°", "note": "It's left out, since recoils collided across the periodic cell's side. Its own record lists a doubt."}, {"member": "55°", "note": "In r²SCAN: The Ar is reflected, and keeps 22.66 eV (45.3% of its energy). Nothing else leaves within 500 fs. Once relaxed, atoms of the slab that have moved by over 1 Å: 4 Cl (the deepest began 1.9 Å above the host's top), of which 3 took a like atom's place. The furthest move is 5.35 Å. Bonds between its remaining atoms that are broken: 2 Si–Cl and 1 Ge–Cl. New ones: 3 Si–Cl (2.05 to 2.08 Å). Its own record lists a doubt.", "r²SCAN": 45.3}, {"member": "75°", "note": "In r²SCAN: The Ar is reflected, and keeps 47.00 eV (94.0% of its energy). Nothing else leaves within 551 fs. No bond is left broken or new. Its own record lists a doubt.", "r²SCAN": 94.0}]}, {"quantity": "the projectile's greatest depth beneath the host's highest atom, in Å", "methods_and_checks": ["Each value is from one trajectory of a neutral atom into a slab at rest, by Born–Oppenheimer dynamics in VASP in the functional that is named. It hasn't been checked against measurements."], "members": [{"member": "0°", "note": "Its own record lists a doubt.", "r²SCAN": -1.16}, {"member": "30°", "note": "Its own record lists a doubt.", "r²SCAN": -1.75, "PBEsol": -1.44, "RPBE": -1.99}, {"member": "55°", "note": "Its own record lists a doubt.", "r²SCAN": -2.7}, {"member": "75°", "note": "Its own record lists a doubt.", "r²SCAN": -3.65}]}, {"quantity": "the greatest kinetic energy of any of the slab's atoms, in eV", "methods_and_checks": ["Each value is from one trajectory of a neutral atom into a slab at rest, by Born–Oppenheimer dynamics in VASP in the functional that is named. It hasn't been checked against measurements."], "members": [{"member": "0°", "note": "Its own record lists a doubt.", "r²SCAN": 26.61}, {"member": "30°", "note": "Its own record lists a doubt.", "r²SCAN": 26.0, "PBEsol": 25.8, "RPBE": 25.49}, {"member": "55°", "note": "Its own record lists a doubt.", "r²SCAN": 12.36}, {"member": "75°", "note": "Its own record lists a doubt.", "r²SCAN": 0.85}]}, {"quantity": "the potential energy at the step with the greatest force on the projectile, in eV", "methods_and_checks": ["Single points in VASP on structures from one r²SCAN trajectory for each member, counted from the slab at rest and the projectile far away. All the methods share those structures, and what an impact leaves is partly chance, so their agreement doesn't make a jump between members a trend. No such energy has been checked against a measurement."], "members": [{"member": "0°", "note": "Its own record lists a doubt.", "r²SCAN": 22.51, "r²SCAN+rVV10": 22.39, "PBEsol": 21.54, "RPBE": 22.61}, {"member": "30°", "note": "Its own record lists a doubt.", "r²SCAN": 14.96, "r²SCAN+rVV10": 14.85, "PBEsol": 14.13, "RPBE": 15.06}, {"member": "55°", "note": "Its own record lists a doubt.", "r²SCAN": 12.22, "r²SCAN+rVV10": 12.06, "PBEsol": 11.36, "RPBE": 12.54}, {"member": "75°", "note": "Its own record lists a doubt.", "r²SCAN": 2.86, "r²SCAN+rVV10": 2.78, "PBEsol": 2.54, "RPBE": 3.03, "HSE06": 2.84}], "agreement": {"margin": 0.2, "all methods": {"on_each_member's_sign": {"agree": 4, "disagree": 0}, "on_each_pair's_order": {"agree": 6, "disagree": 0}}, "r²SCAN+rVV10 against r²SCAN": {"on_each_member's_sign": {"agree": 4, "disagree": 0}, "on_each_pair's_order": {"agree": 6, "disagree": 0}, "mean_difference": -0.118, "mean_absolute_difference_as_percent_of_the_mean_size": 0.9, "mean_absolute_difference_in_changes_between_members_as_percent_of_their_mean_size": 0.4}, "PBEsol against r²SCAN": {"on_each_member's_sign": {"agree": 4, "disagree": 0}, "on_each_pair's_order": {"agree": 6, "disagree": 0}, "mean_difference": -0.745, "mean_absolute_difference_as_percent_of_the_mean_size": 5.7, "mean_absolute_difference_in_changes_between_members_as_percent_of_their_mean_size": 3.2}, "RPBE against r²SCAN": {"on_each_member's_sign": {"agree": 4, "disagree": 0}, "on_each_pair's_order": {"agree": 6, "disagree": 0}, "mean_difference": 0.172, "mean_absolute_difference_as_percent_of_the_mean_size": 1.3, "mean_absolute_difference_in_changes_between_members_as_percent_of_their_mean_size": 1.2}}}]}